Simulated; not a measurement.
{"material": "Pnma Sb₂S₃(100) on P-3m1 GeSb₄Te₇(0001)", "family": "junctions of semiconductors and insulators", "design": {"substrate": "GeSb4Te7", "film": "Sb2S3", "fit": 1}, "method": "Our DFT code. r²SCAN+rVV10 with PAW at 480 eV and a dipole correction, on two stoichiometric slabs that meet at one interface, in vacuum. A metal's slab is about 12 Å thick, and another's about 18 to 22 Å, or less in the densest crystals. The learned potential PET-MAD, with D3, thins the strained film, relaxes each slab's far face, and searches the placings of a few stored endings. It moves a magnetic metal, and some other magnets, only as a whole, and those thin as a usual metal does. For up to three pairs of endings, DFT then relaxes up to 6 Å on each side of the interface, with the rest of the film rigid, and the same atoms of each slab alone. The values are those of the pair with the highest work of separation less the cost of its two cuts, which is the potential's less what the bare slabs gain in DFT. Band edges are the unstrained bulk crystals' in HSE06, plus spin–orbit shifts from r²SCAN in VASP where an element is as heavy as Cu (in a magnet, only with Se, Br, Te or I). They are lined up by the atoms' potentials in each slab's middle, and followed to the interface along any field there. Where a metal's carriers enter r²SCAN's own bands, they are read just behind the relaxed atoms. The crystals were relaxed once beforehand in VASP's r²SCAN+rVV10, and PET-MAD ranked their faces.", "check_against_measurements": {"summary": "The valence offsets were compared with published measurements on 103 pairs, whatever face was measured, and the conduction offsets on 40, many of them derived from measured gaps. They were 0.91 and 0.93 eV off (root mean square). Half of the valence offsets were within 0.38 eV, but 19 missed by over 1 eV, and the worst by 3.9 eV. Sorted afterwards, those with a face that is said to be made neutral by a partly filled plane, or with a warning of a field, did no better than predicting no change, and those with a gap of over 6 eV were about 1.2 eV off. The work and the dipole are unchecked. About a fifth of the library was added after this comparison: most of its magnets, ordered alloys and semimetals, every crystal of over 24 atoms, and those with Pr, Nd or a noble gas.", "properties": {"valence offset": {"bar": "missed, with a mean error in a change of 0.92 eV, against a bar of 0.35 and 1.76 for predicting no change", "least_change_taken_as_resolved": "0.95 eV"}, "conduction offset": {"bar": "missed, with a mean error in a change of 0.70 eV, against a bar of 0.35 and 1.42 for predicting no change", "least_change_taken_as_resolved": "0.95 eV"}}}, "no_result": "The band edges of bulk GeSb₄Te₇ couldn't be calculated, so no DFT was run on the interface. The electrons did not reach self-consistency.", "run_times": ["structure search with the learned potential PET-MAD and D3 (140 atoms): 180 s on 16 vCPUs (AMD EPYC).", "r²SCAN+rVV10 potentials and edges of a bulk crystal in our DFT code, 2 runs (12 to 20 atoms): 6 to 17 s each on 16 vCPUs (AMD EPYC).", "HSE06 band edges of a bulk crystal in our DFT code, 2 runs (12 to 20 atoms): 18 to 36 s each on 16 vCPUs (AMD EPYC)."]}